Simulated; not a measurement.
{"reaction": "AlCl3 + CH3CH(CH3)OH → Al(CH3CH(CH3)O)Cl2 + HCl", "what": "Protolysis in the gas: the CH3CH(CH3)O of CH3CH(CH3)OH takes the place of Cl on Al, and that leaves with its H.", "abbreviations": {"CH3CH(CH3)O": "isopropoxide"}, "about": "One reaction of two uncharged molecules in the gas. The first is a precursor for atomic layer or chemical vapour deposition, a fragment of one or the product of its earlier exchanges, and the other a co-reactant, etchant, by-product or radical that it may meet. Such reactions run where doses overlap, and are only analogues of those on a surface. The reaction was listed by rule, so the same pair may react faster in another way, and its molecules may never have been made. Each is taken as a monomer, though some, such as BH3 and many of Al's, dimerise. Formulas show which atoms are joined, and no multiple bonds.", "method": {"program": "PySCF 2.15.1, in Gaussian basis sets with density fitting. Elements beyond Kr have scalar-relativistic core potentials, and lighter ones no relativity.", "search": "The learned potential OrbMol-v2 searched each molecule's shapes, conformers and spins. It sought the path from random guesses with the bonds half made, and by drawing the free molecules together, and followed each saddle down on both sides. Isomers of one complex are taken to interconvert freely.", "structures": "The lowest few forms of each molecule and the lowest path's saddles were relaxed in ωB97X-D3(BJ), in def2-TZVP with def2-SVP on C and H. So were that path's intermediates, and the reactants' complex and the deepest one where the potential binds them by over 34 kJ/mol, in one whole spin. That functional also gave the harmonic vibrations (by finite differences), the dipoles, the Mayer bond orders and the Hirshfeld charges, whose free atoms are spherical, spin-restricted Hartree–Fock ones.", "energies": "Single points on those structures in def2-TZVPD, with no counterpoise correction. ωB97M-V is the main method, and each molecule has the spin that is lowest in it. Open shells are unrestricted, and so is a singlet saddle, pair's complex or molecule with a partly filled d shell, where ωB97X-D3(BJ) finds that lower. Those states were tested for stability only in that functional, from which the others start. The d⁰ molecules of Cr, Ru and Os were tested too, unless a doubt says otherwise, but are taken as open shells only where all four functionals prefer that by 8 kJ/mol or more, since exact exchange favours it. Other singlet molecules are restricted and untested. r²SCAN has no exact exchange, and usually puts barriers too low. Spin–orbit coupling is left out, but for the levels of free O, OH and halogen atoms, which are from separate first-order PBE0 runs in our DFT code.", "CCSD(T)": "On restricted Hartree–Fock orbitals with a frozen core, in def2-TZVPP, plus MP2's change on going to def2-QZVPP. It isn't extrapolated to a complete basis. Transition metals' outer s and p shells, and the d shells of Ga to Br and In to I, are correlated in these valence bases with no counterpoise correction, which overbinds their saddles and complexes (by up to 26 kJ/mol, or 39%, in a few tests in MP2).", "thermal_terms": "Ideal gases at 1 bar, of rigid rotors with unscaled harmonic vibrations, each in one conformer. The entropy of modes under about 100 cm⁻¹ is damped by Grimme's formula. All the methods share these terms.", "rates": "Transition-state theory from the free reactants over each saddle, with Eckart's tunnelling. That is in series with their meeting, as hard spheres 5 Å across, and with the products' parting, by detailed balance with such a meeting (or for a single product, with its falling apart at kT/h). They're forward rates, in the limit of high pressure, with any complex in a steady state. An error of 10 kJ/mol changes one eightfold at 300 °C. The shared entropies' error can be tenfold too, and isn't in the spread."}, "known_errors": ["Against measurements on small molecules, ωB97M-V missed three of our five marks. Its reaction enthalpies are off by 7 kJ/mol on average (8%) in 27 cases with no transition metal, which passed, and by 20 (24%) in 14 with one, which missed. Its 16 rates of abstraction are off threefold on average, which passed. Its 12 other rates are off twentyfold, and their changes between like cases by 106%, which missed. The worst are its only two of transition metals: Ti(NMe2)4 with NH3 is ten million times too slow, for no known reason, and Fe(CO)4 with H2, which changes spin, 20,000 times too fast. Its 20 activation energies are off by 7 kJ/mol (42%), which missed. In that order CCSD(T), which lacks that Ti case, is off by 6%, 16%, elevenfold, eightfold and 21%. Four more cases have no calculated rate. Nearly all the rates are of silanes and germanes, and none is of Mo, W, Ru, Rh or Ir, nor of an exchange between centres, a silylation, an addition to an oxo or a transfer of O.", "In 47 random cases with a rate, most of them small, a separate search from other random starts gave one over ten times higher in 1 (2%), by 300,000 times, and over ten times lower in 2.", "DFT refines only the potential's lowest saddle for a stage, unless that fails. "], "molecules": {"AlCl3": {"spin": "singlet", "reacting_bonds": ["Al–Cl 2.07 Å, order 1.27"], "charges_e": ["Al +0.54"], "dipole_D": 0.0, "symmetry_number": 6}, "CH3CH(CH3)OH": {"spin": "singlet", "reacting_bonds": ["H–O 0.96 Å, order 0.98"], "dipole_D": 1.7, "symmetry_number": 1}, "Al(CH3CH(CH3)O)Cl2": {"spin": "singlet", "reacting_bonds": ["Al–O 1.67 Å, order 1.27"], "charges_e": ["Al +0.59"], "dipole_D": 2.37, "symmetry_number": 1}, "HCl": {"spin": "singlet", "reacting_bonds": ["H–Cl 1.28 Å, order 0.99"], "dipole_D": 1.26, "symmetry_number": 1}}, "reaction_enthalpy_at_298_K_kJ_mol": {"ωB97M-V": 11.3, "PW6B95-D3(BJ)": 12.2, "PBE0-D3(BJ)": 16.0, "r²SCAN-D4": 12.6, "CCSD(T)": 11.4, "range": "4.7 kJ/mol, 37% of their mean size", "signs": "agree"}, "of_which_zero_point_kJ_mol": -10.1, "reaction_entropy_at_298_K_J_mol_K": -24.2, "ωB97M-V_reaction_free_energy_at_1_bar_kJ_mol": {"100 °C": 21.1, "200 °C": 24.5, "300 °C": 28.0, "400 °C": 31.5}, "paths": [{"whole_spin": "singlet", "tries": 80, "path": "The lowest found. A lower one may exist.", "stages": [{"no_barrier": "On the potential the free products can fall together into the reactants' complex with no barrier. ωB97X-D3(BJ) single points at 21 places on that approach, from +2 to -177 kJ/mol over those molecules in their lowest spins, show none over 4 kJ/mol, though one between two of them wouldn't show, and that functional and basis tend to bind more than ωB97M-V does."}], "lowest_complexes_found": [{"what": "the reactants' complex", "enthalpy_over_the_free_reactants_at_298_K_kJ_mol": {"ωB97M-V": -143.7, "PW6B95-D3(BJ)": -140.8, "PBE0-D3(BJ)": -141.7, "r²SCAN-D4": -143.4, "range": "2.9 kJ/mol, 2% of their mean size", "signs": "agree"}, "entropy_at_298_K_J_mol_K": -159.3, "parting": ["Al–Cl 2.11 Å, order 1.15", "H–O 0.97 Å, order 0.93"], "forming": ["Al–O 1.89 Å, order 0.59", "H–Cl 2.96 Å, order 0.00"], "charge_on_the_first_reactants_atoms_e": -0.34}]}], "rates": {"no_saddle": "The methods enter only by the reaction's free energy, so their agreement says nothing of the rate's error.", "°C": [100, 200, 300, 400], "log10_rate_constant_cm3_per_molecule_and_s": {"ωB97M-V": [-12.3, -12.0, -11.9, -11.7], "PW6B95-D3(BJ)": [-12.5, -12.1, -11.9, -11.8], "PBE0-D3(BJ)": [-13.0, -12.6, -12.3, -12.1], "r²SCAN-D4": [-12.5, -12.2, -12.0, -11.8], "CCSD(T)": [-12.4, -12.1, -11.9, -11.7], "range": [0.7, 0.6, 0.4, 0.4]}, "ωB97M-V_log10_chance_per_collision": [-2.9, -2.6, -2.5, -2.4], "ωB97M-V_limited_at_300_°C_by": "the products' parting, so this is only a ceiling, and the need to line up can make the real rate far lower"}, "doubts": ["Some of these results are doubtful; see the notes after them."], "notes_on_the_results": {"doubts": ["At 100 °C and 1 bar a complex's free energy in ωB97M-V is 83 kJ/mol under both the free reactants' and the products'. So once collisions have cooled it the pair can be held there, and the products may come far more slowly than this rate, which counts only free reactants."]}, "run_times": ["search over shapes, conformers and spins, with the learned potential OrbMol-v2, 4 runs (2 to 14 atoms): 10 to 35 s each on 4 vCPUs (AMD EPYC).", "ωB97X-D3(BJ) relaxations and vibrations, and single points in four functionals, in PySCF, 3 runs (2 to 12 atoms): 8 to 201 s each on 4 vCPUs (AMD EPYC).", "ωB97X-D3(BJ) relaxations and vibrations, and single points in four functionals, in PySCF (14 atoms): 777 s on 8 vCPUs (Intel Xeon).", "search for a reaction's path, with the learned potential OrbMol-v2 (16 atoms): 431 s on 16 vCPUs (Intel Xeon).", "ωB97X-D3(BJ) single points along a path, in PySCF (16 atoms): 405 s on 8 vCPUs (Intel Xeon).", "ωB97X-D3(BJ) relaxation of a complex, its vibrations, and single points in four functionals, in PySCF (16 atoms): 1,043 s on 8 vCPUs (AMD EPYC).", "CCSD(T) in a triple-zeta basis, and MP2 in that and a quadruple-zeta one, in PySCF, 2 runs (2 to 4 atoms): 4 to 81 s each on 4 vCPUs (AMD EPYC).", "CCSD(T) in a triple-zeta basis, and MP2 in that and a quadruple-zeta one, in PySCF (12 atoms): 253 s on 8 vCPUs (Intel Xeon).", "CCSD(T) in a triple-zeta basis, and MP2 in that and a quadruple-zeta one, in PySCF (14 atoms): 1,436 s on 16 vCPUs (AMD EPYC)."]}